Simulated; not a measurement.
{"formula": "Rb3CeP2S8", "space_group": "P2_1", "property": "relaxed structure and formation energy", "method": {"name": "r²SCAN+rVV10", "program": "dft", "known_error": "On compounds with a large volume per atom in our tests, it missed measured formation enthalpies by 0.06 eV per atom and volumes by 1.7% on average. Its competing phases and elements may have used any of our builds. Put on one zero, their energies agreed within 0.13 meV per atom in nine of ten, but about one magnetic run in fifty ended in another state."}, "notes": ["The hull is built from a list of measured and predicted phases of these elements, in the same method. Most of those were relaxed by a learned potential and then loosely by DFT, which in a few left the potential's cell as it was.", "A label such as Rb1 counts that element's sites, in the structure's order.", "The formation energy is relative to bcc Rb, fcc Ce, black P (measured enthalpies usually start from red P or else from white P, which lies higher) and orthorhombic S₈.", "Our list of phases has no other structure of this formula, so none was compared.", "r²SCAN leaves the 4f electron of trivalent Ce at the Fermi level, which can make an insulator a metal. A partly filled 4f shell has several states in r²SCAN, and a calculation can end in one that is up to 0.1 eV per atom above the lowest.", "r²SCAN+rVV10 can choose the wrong magnetic order, or give one to a crystal that really has none.", "The moment on Ce is the spin alone, without the orbital moment, which opposes the spin and is usually larger."], "caution": "Some of these results are doubtful; see the notes after them.", "values": {"formation_energy_eV_per_atom": -1.274, "energy_above_hull_meV_per_atom": 0, "cohesive_energy_eV_per_atom": 4.03, "band_gap_eV": 0.91, "gap_is_direct": true, "least_direct_gap_eV": 0.91, "density_g_per_cm3": 3.16, "volume_Å3_per_atom": 26.81, "magnetic_order": "ferromagnetic", "kind_of_order_is_decided_in_this_method": false, "net_moment_μB_per_formula_unit": 1.0, "dimensions_of_bonding": 3, "is_polar": true, "nearest_neighbours_Å": {"P–S": 2.01, "Ce–S": 2.91, "Rb–S": 3.29}, "neighbours": {"Rb1": "9 S at 3.31 to 3.64 Å", "Rb2": "11 S at 3.29 to 4.07 Å", "Rb3": "10 S at 3.40 to 4.01 Å [1 more S at 4.43 Å]", "Ce": "8 S at 2.91 to 3.16 Å and 1 P at 3.17 Å [2 more P at 3.63 to 3.73 Å]", "P1": "4 S at 2.01 to 2.07 Å and 1 Ce at 3.17 Å", "P2": "4 S (1 at 2.03, 2 at 2.04 and 1 at 2.06 Å)", "S1": "1 P at 2.01 Å and 5 Rb at 3.32 to 3.52 Å", "S2, S3, S6 and S8": "1 P at 2.03 to 2.07 Å, 1 Ce at 2.91 to 2.97 Å and 4 Rb at 3.34 to 4.01 Å", "S4 and S5": "1 P at 2.04 to 2.05 Å, 1 Ce at 2.91 to 3.16 Å and 4 Rb (3 at 3.31 to 3.52 and 1 at 3.94 to 4.07 Å)", "S7": "1 P at 2.06 Å, 2 Ce at 2.98 and 3.10 Å and 1 Rb at 3.29 Å"}, "shortest_distances_of_other_pairs_Å": {"Rb–P": 3.6}, "lowest_mixture_of_other_formulas": [{"formula": "Rb9CeP4S16", "space_group": "C2/c", "share_of_atoms": 0.584, "formation_energy_eV_per_atom": -1.248, "structure_is_by_analogy": true}, {"formula": "RbCeP2S7", "space_group": "P2_1/c", "share_of_atoms": 0.286, "formation_energy_eV_per_atom": -1.087, "structure_is_by_analogy": true}, {"formula": "Rb2CeP2S7", "space_group": "C2", "share_of_atoms": 0.078, "formation_energy_eV_per_atom": -1.221, "structure_is_by_analogy": true}, {"formula": "Ce3S5", "space_group": "Pnma", "share_of_atoms": 0.052, "formation_energy_eV_per_atom": -2.321, "structure_is_by_analogy": true}], "energy_above_that_mixture_meV_per_atom": -19}, "structure": {"cell": {"a": 9.765, "b": 6.755, "c": 11.383, "beta": 89.4}, "sites": [["Rb", "2a", 0.0997, 0.0023, 0.3479], ["Rb", "2a", 0.1402, 0.5037, 0.0903], ["Rb", "2a", 0.3387, 0.5, 0.5697], ["Ce", "2a", 0.3869, 0.9838, 0.848], ["P", "2a", 0.1248, 0.0048, 0.6869], ["P", "2a", 0.4054, 0.0199, 0.1654], ["S", "2a", 0.058, 0.509, 0.3922], ["S", "2a", 0.1429, 0.7567, 0.7916], ["S", "2a", 0.1517, 0.2469, 0.7937], ["S", "2a", 0.2319, 0.0059, 0.0671], ["S", "2a", 0.2968, 0.9986, 0.5823], ["S", "2a", 0.3985, 0.2598, 0.274], ["S", "2a", 0.4319, 0.563, 0.948], ["S", "2a", 0.4221, 0.7685, 0.2627]], "relaxed_in": "r²SCAN+rVV10", "before_relaxation": {"source": "a guess, made by putting other elements into another crystal's structure, and relaxing or resizing it with learned potentials", "space_group": "P2_1", "cell": {"a": 9.905, "b": 6.897, "c": 11.837, "beta": 90.54}, "sites": [["Rb", "2a", 0.1086, 0, 0.3486], ["Rb", "2a", 0.1504, 0.5012, 0.0998], ["Rb", "2a", 0.3226, 0.5007, 0.5896], ["Ce", "2a", 0.3823, 0.981, 0.8513], ["P", "2a", 0.1201, 0.0024, 0.6882], ["P", "2a", 0.4096, 0.0236, 0.1584], ["S", "2a", 0.0575, 0.5066, 0.3946], ["S", "2a", 0.137, 0.7616, 0.7903], ["S", "2a", 0.1437, 0.2364, 0.7937], ["S", "2a", 0.2363, 0.0059, 0.0644], ["S", "2a", 0.2901, 0.9985, 0.592], ["S", "2a", 0.4026, 0.2582, 0.2631], ["S", "2a", 0.4342, 0.5726, 0.9511], ["S", "2a", 0.4339, 0.7779, 0.2514]]}}, "notes_on_the_results": {"notes": ["DFT reaches this structure both by itself and after a learned potential has taken the relaxation's first steps. No distortion of lower symmetry was looked for, except any that an order of spins or orbitals brings, so the crystal may be unstable against one.", "Through its 8 S, Ce shares a face with 1 P, edges with 2 P, and corners with 2 Ce and 1 P. Through its 4 S, P1 shares a face with 1 Ce. Through its 4 S, P2 shares edges with 2 Ce, and a corner with 1 Ce. That count leaves out Rb.", "The magnetic order is undecided, since the lowest states are too close to rank with confidence.", "The magnetic order is in doubt, since the runs that ranked the orders may have filled the orbitals differently.", "The band gap is direct, at Γ. Both edges of the gap belong to the majority spin. The valence bands are as high at the zone-boundary point k = (0.5, 0, 0.5), to within 0.01 eV. Here k is in the reciprocal axes of the conventional cell.", "Beside the open 4f shell of trivalent Ce, the gap in r²SCAN+rVV10 usually opens at the 4f levels, and one of this size was typically a third of HSE06's in our tests."]}, "run_times": {"relaxation_and_ground_state": ["The learned potential PET-MAD, first guess at the structure, which DFT may not use (28 atoms): 14 s on 4 vCPUs (Intel Xeon).", "r²SCAN+rVV10 single point, 17 runs (spin-polarised): from 56 s (28 atoms, 24 k-points, light settings) to 20 min (56 atoms, 24 k-points) on 16 vCPUs, summing to 2.2 h.", "r²SCAN+rVV10 single point, 4 runs (56 atoms, 24 k-points, spin-polarised): 13 to 28 min each on 32 vCPUs, summing to 89 min.", "r²SCAN+rVV10 relaxation, with its SCF unconverged, 4 runs (spin-polarised): from 5.7 min (28 atoms, 12 k-points) to 15 min (56 atoms, 12 k-points) on 16 vCPUs, summing to 39 min.", "r²SCAN+rVV10 relaxation, 3 runs (spin-polarised): from 12 min to 16 min (both of those: 56 atoms, 12 k-points, 2 steps) on 32 vCPUs, summing to 42 min.", "r²SCAN+rVV10 relaxation (28 atoms, 12 k-points, spin-polarised, 7 steps): 20 min on 16 vCPUs (Intel Xeon).", "r²SCAN+rVV10 single point, 3 runs (light settings): from 10 s (28 atoms, 18 k-points) to 26 s (28 atoms, 18 k-points, spin-polarised) on 16 vCPUs (AMD EPYC), summing to 61 s.", "r²SCAN+rVV10 single point, with its SCF unconverged (56 atoms, 24 k-points, spin-polarised): 25 min on 16 vCPUs (AMD EPYC).", "r²SCAN+rVV10 single point with band energies, 2 runs (28 atoms, 48 k-points, spin-polarised): 13 min (bands at 13 k-points) and 21 min (bands at 75 k-points) on 16 vCPUs (Intel Xeon).", "Together these used 136 vCPU-hours."]}}